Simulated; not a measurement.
{"subject": "Diffusion of Ti along the coincidence interface of Mo(110) with β-Si3N4(0001)", "series": ["Solutes and the host's own atoms diffusing along the coincidence interface of Mo(110) with β-Si3N4(0001), in which the moving element changes", "Diffusion of Ti along interfaces of Mo (bcc), in which the liner or cap changes"], "method": "Plane-wave PAW r²SCAN, at a cutoff of 510 eV, with no spin–orbit coupling, zero-point energy, tunnelling or entropy. The periodic cell has 202 sites and one defect, 7.7 Å from its images. Its size is fixed, as are the atoms at its second interface, 13.0 Å away through the Mo and 12.1 Å on the other side. The perfect crystal's cell has 128 sites, and meshes that are about as dense. A learned potential proposed the defect's forms and the hops between them, some of several atoms at once, from 4.5 Å into the Mo, where heights are negative, to 1.0 Å beyond the interface. The guest wasn't tried on the sites of the Si3N4 or inside that, where it may lie lower. An optimiser of ours then relaxed on r²SCAN's forces the forms that might be lowest, and the forms and saddles of the lowest routes, aiming at 0.03 eV/Å, on 3 k-points and with a Gaussian smearing of 0.25 eV. Those runs had no spin. It passed by those of the host's hops that the potential, corrected by the case's DFT results, put about 0.3 eV or more under their route's top. Hops in which atoms pass from site to site in a ring round the cell were left out. Each relaxed hop was traced from end to end, in steps that move no atom by more than about 1 Å, so a short one may have no points but its ends and its top. No frequencies were calculated. Each energy is a single point on 24 k-points, with a search for lower electronic states, extrapolated from a smearing of 0.15 eV. There the program solves a few k-points and interpolates to the rest, and the search's trials take a coarser mesh. The other methods are such single points on r²SCAN's deciding structures, on 24 k-points, scaled to their own volume of Mo: PBEsol (480 eV, lengths × 0.9932) and RPBE (480 eV, lengths × 1.008). Lengths, charges and moments are r²SCAN's. A route is a chain of hops that carries Ti on without end, at least partly along the named direction, and its migration barrier is its highest point over that defect's lowest form. A guest and its vacancy or extra atom travel together, within about half the cell's width, so routes on which they part are left out. Each activation energy counts from the lowest state in its own cell, so where the interface binds the mover it can have a higher one than the crystal and still carry more. An activation energy adds the cost of forming that defect from the lowest state of Ti in the same cell, with the host's atoms taken from or given to the perfect crystal.", "known_errors": "In random cases without a gap, a second search, twice as hard and on another potential, changed the easiest direction's value by 0.03 eV on average (2% of the mean value), and by over 0.1 eV in 4 of 32, and the other direction's by 0.02 eV on average (1% of the mean value), and by over 0.1 eV in 3 of 32. In tests, mostly of metals' grain boundaries, a new search in a cell of about twice the area changed the easiest direction's value by 0.15 eV on average (8% of the mean value), and by over 0.1 eV in 7 of 12, and the other direction's by 0.13 eV on average (6% of the mean value), and by over 0.1 eV in 3 of 11. One ordered boundary or interface at 0 K isn't a real one, which is more disordered and has many routes.", "lab_check": "This sort missed its lab check, of activation energies along wires' interfaces. Differences between liners or caps were off by 0.39 eV, or 128% of their measured size. Real liners and caps are often amorphous, and ours are crystals.", "clean_interface": {"method": "r²SCAN", "surface_cells_of_wire_and_partner": [15, 2], "angle_between_their_shortest_lattice_vectors_deg": 19.5, "wire_strain_percent": 0, "partner_principal_strains_percent": [3.6, 1.5], "wire_thickness_A": 13.0, "partner_thickness_A": 12.1, "wire_atoms_in_a_full_layer": 15, "wire_atoms_added_at_the_interface": 0, "wires_outer_layers": [{"atoms": 15, "spacing_from_the_partners_first_layer_A": 1.93}], "pairs_across_the_interface": {"Mo-N": {"shortest_A": 2.11, "within_2.7_A": {"pairs_per_nm2": 15.2, "mean_A": 2.3}}, "Mo-Si": {"shortest_A": 2.39, "within_3.18_A": {"pairs_per_nm2": 18.0, "mean_A": 2.68}}}, "work_of_parting_one_layer_within_the_wire_J_m2": 5.85, "found_by": "learned potentials' searches over translations and the number of the wire's atoms, with the lowest forms relaxed in r²SCAN. The orientation and termination were chosen, and the interface was kept sharp."}, "in_the_perfect_crystal": [{"defect": "Ti on a site", "searched": {"PET-MAD": {"starts": 5, "forms": 1}, "r²SCAN": {"forms": 1}}, "forms": [{"form": "A", "Ti": {"neighbours_A": {"Mo": [2.74, 2.74, 2.74, 2.74, 2.74, 2.74, 2.74, 2.74, 3.14, 3.14, 3.14, 3.14, 3.14, 3.14]}, "next_atom_beyond_those_A": 4.46, "Voronoi_volume_A3": 15.8, "from_the_nearest_Mo_site_A": 0.0, "Bader_charge_e": 1.21}, "over_the_lowest_form_eV": {"r²SCAN": 0.0}}], "lowest_form_over_the_lowest_state_of_Ti_here_eV": {"r²SCAN": 0.0, "PBEsol": 0.0, "RPBE": 0.0}}, {"defect": "Ti in place of Mo, with one Mo vacancy", "searched": {"PET-MAD": {"starts": 25, "forms": 8, "paths": 19}, "r²SCAN": {"forms": 7, "paths": 3}}, "forms": [{"form": "A", "Ti": {"neighbours_A": {"Mo": [2.74, 2.74, 2.74, 2.74, 2.74, 2.74, 2.75, 2.75, 3.14, 3.14, 3.14, 3.14, 3.15, 3.15]}, "next_atom_beyond_those_A": 4.46, "Voronoi_volume_A3": 15.8, "from_the_nearest_Mo_site_A": 0.0, "Bader_charge_e": 1.21}, "emptiest_Mo_site_before_it_was_emptied": {"neighbours_A": {"Mo": [2.73, 2.73, 2.73, 2.73, 2.73, 2.73, 2.73, 2.73, 3.15, 3.15, 3.15, 3.15, 3.15, 3.15]}, "next_atom_beyond_those_A": 4.46, "Voronoi_volume_A3": 15.6}, "nearest_atom_to_that_site_now_A": 2.71, "Ti_to_that_A": 6.86, "over_the_lowest_form_eV": {"r²SCAN": 0.0}}, {"form": "B", "Ti": {"neighbours_A": {"Mo": [2.74, 2.74, 2.74, 2.74, 2.74, 2.74, 2.74, 2.74, 3.14, 3.14, 3.14, 3.14, 3.17, 3.17]}, "next_atom_beyond_those_A": 4.46, "Voronoi_volume_A3": 15.8, "from_the_nearest_Mo_site_A": 0.0, "Bader_charge_e": 1.19}, "emptiest_Mo_site_before_it_was_emptied": {"neighbours_A": {"Mo": [2.73, 2.73, 2.73, 2.73, 2.73, 2.73, 2.73, 2.73, 3.15, 3.15, 3.15, 3.15, 3.15, 3.15]}, "next_atom_beyond_those_A": 4.46, "Voronoi_volume_A3": 15.6}, "nearest_atom_to_that_site_now_A": 2.71, "Ti_to_that_A": 6.3, "over_the_lowest_form_eV": {"r²SCAN": 0.02}}, {"form": "C", "Ti": {"neighbours_A": {"Mo": [2.74, 2.74, 2.74, 2.74, 2.74, 2.74, 2.75, 2.75, 3.13, 3.13, 3.13, 3.13, 3.15, 3.15]}, "next_atom_beyond_those_A": 4.45, "Voronoi_volume_A3": 15.8, "from_the_nearest_Mo_site_A": 0.01, "Bader_charge_e": 1.21}, "emptiest_Mo_site_before_it_was_emptied": {"neighbours_A": {"Mo": [2.73, 2.73, 2.73, 2.73, 2.73, 2.73, 2.73, 2.73, 3.15, 3.15, 3.15, 3.15, 3.15, 3.15]}, "next_atom_beyond_those_A": 4.46, "Voronoi_volume_A3": 15.6}, "nearest_atom_to_that_site_now_A": 2.7, "Ti_to_that_A": 4.45, "over_the_lowest_form_eV": {"r²SCAN": 0.05}}, {"form": "D", "Ti": {"neighbours_A": {"Mo": [2.72, 2.72, 2.72, 2.76, 2.76, 2.76, 2.82, 3.09, 3.09, 3.09, 3.18, 3.18, 3.18]}, "next_atom_beyond_those_A": 4.36, "Voronoi_volume_A3": 17.5, "from_the_nearest_Mo_site_A": 0.09, "Bader_charge_e": 1.21}, "emptiest_Mo_site_before_it_was_emptied": {"neighbours_A": {"Mo": [2.73, 2.73, 2.73, 2.73, 2.73, 2.73, 2.73, 2.73, 3.15, 3.15, 3.15, 3.15, 3.15, 3.15]}, "next_atom_beyond_those_A": 4.46, "Voronoi_volume_A3": 15.6}, "nearest_atom_to_that_site_now_A": 2.64, "Ti_to_that_A": 2.64, "over_the_lowest_form_eV": {"r²SCAN": 0.14}}], "lowest_form_over_the_lowest_state_of_Ti_here_eV": {"r²SCAN": 3.07, "PBEsol": 2.99, "RPBE": 2.77}, "main_hops": [{"hop": 1, "between_forms": ["D", "D"], "atoms_that_move_A": [["Ti", 2.55]], "Ti_at_the_top": {"neighbours_A": {"Mo": [2.69, 2.69, 2.69, 2.69, 2.69, 2.69]}, "next_atom_beyond_those_A": 3.38, "Voronoi_volume_A3": 19.6, "Bader_charge_e": 1.18}, "top_over_its_two_ends_eV": {"r²SCAN": [1.12, 1.12]}, "top_over_the_lowest_form_eV": {"r²SCAN": 1.26}}, {"hop": 2, "between_forms": ["C", "D"], "atoms_that_move_A": [["Mo", 2.68]], "Mo_at_the_top": {"neighbours_A": {"Mo": [2.65, 2.65, 2.66, 2.69, 2.69, 2.7]}, "next_atom_beyond_those_A": 3.22, "Voronoi_volume_A3": 19.3, "Bader_charge_e": 0.09}, "top_over_its_two_ends_eV": {"r²SCAN": [1.44, 1.35]}, "top_over_the_lowest_form_eV": {"r²SCAN": 1.49}}], "lowest_route_in_any_direction": {"hops_in_a_repeat": 7, "repeat_A": 2.74, "highest_hop": 2, "migration_barrier_eV": {"r²SCAN": 1.49, "PBEsol": 1.4, "RPBE": 1.32}}}, {"defect": "Ti as an interstitial, or on a site beside an interstitial Mo atom", "not_calculated": "The learned potential put this defect's forms, and any routes that it found, over 1 eV above another's."}], "at_the_interface": [{"defect": "Ti on a site", "searched": {"PET-MAD": {"starts": 46, "forms": 30}, "r²SCAN": {"forms": 3}}, "forms": [{"form": "A", "Ti": {"height_A": -0.73, "neighbours_A": {"N": [2.05, 2.09]}, "next_atom_beyond_those_A": 2.58, "Voronoi_volume_A3": 13.9, "from_the_nearest_Mo_site_A": 0.12, "Bader_charge_e": 1.46}, "over_the_lowest_form_eV": {"r²SCAN": 0.0}}, {"form": "B", "Ti": {"height_A": -0.6, "neighbours_A": {"N": [2.06]}, "next_atom_beyond_those_A": 2.77, "Voronoi_volume_A3": 16.1, "from_the_nearest_Mo_site_A": 0.18, "Bader_charge_e": 1.35}, "over_the_lowest_form_eV": {"r²SCAN": 0.05}}], "lowest_form_over_the_lowest_state_of_Ti_here_eV": {"r²SCAN": 0.0, "PBEsol": 0.0, "RPBE": 0.0}}, {"defect": "Ti in place of Mo, with one Mo vacancy", "searched": {"PET-MAD": {"starts": 330, "forms": 331, "paths": 481}, "r²SCAN": {"forms": 33, "paths": 24, "further_tops_looked_at": 7}}, "forms": [{"form": "A", "Ti": {"height_A": -0.68, "neighbours_A": {"N": [2.05, 2.15]}, "next_atom_beyond_those_A": 2.56, "Voronoi_volume_A3": 14.8, "from_the_nearest_Mo_site_A": 0.18, "Bader_charge_e": 1.47}, "emptiest_Mo_site_before_it_was_emptied": {"height_A": -0.87, "neighbours_A": {"N": [2.23, 2.56], "Si": [2.61, 2.66], "Mo": [2.72, 2.78, 2.8, 2.81, 2.84, 2.94]}, "next_atom_beyond_those_A": 3.13, "Voronoi_volume_A3": 14.8}, "nearest_atom_to_that_site_now_A": 2.09, "Ti_to_that_A": 2.75, "over_the_lowest_form_eV": {"r²SCAN": 0.0}}, {"form": "B", "Ti": {"height_A": -3.14, "neighbours_A": {"Mo": [2.58, 2.69, 2.71, 2.73, 2.78, 2.79, 2.8, 3.07, 3.1, 3.11, 3.15, 3.17, 3.22]}, "next_atom_beyond_those_A": 4.0, "Voronoi_volume_A3": 17.1, "from_the_nearest_Mo_site_A": 0.07, "Bader_charge_e": 1.2}, "emptiest_Mo_site_before_it_was_emptied": {"height_A": -1.04, "neighbours_A": {"N": [2.32], "Si": [2.51], "Mo": [2.59, 2.65, 2.66, 2.69, 2.7, 2.8]}, "next_atom_beyond_those_A": 3.11, "Voronoi_volume_A3": 15.3}, "nearest_atom_to_that_site_now_A": 2.19, "Ti_to_that_A": 2.63, "over_the_lowest_form_eV": {"r²SCAN": 1.61}}, {"form": "C", "Ti": {"height_A": -3.25, "neighbours_A": {"Mo": [2.59, 2.7, 2.71, 2.71, 2.72, 2.75, 2.76, 2.8, 3.08, 3.12, 3.12, 3.13, 3.17]}, "next_atom_beyond_those_A": 4.33, "Voronoi_volume_A3": 15.6, "from_the_nearest_Mo_site_A": 0.05, "Bader_charge_e": 1.14}, "emptiest_Mo_site_before_it_was_emptied": {"height_A": -0.91, "neighbours_A": {"N": [2.32], "Mo": [2.66, 2.7, 2.71, 2.71, 2.72, 2.83, 3.06], "Si": [2.79]}, "next_atom_beyond_those_A": 3.14, "Voronoi_volume_A3": 15.6}, "nearest_atom_to_that_site_now_A": 2.51, "Ti_to_that_A": 3.2, "over_the_lowest_form_eV": {"r²SCAN": 2.17}}, {"form": "D", "Ti": {"height_A": -0.97, "neighbours_A": {"N": [2.18], "Si": [2.52], "Mo": [2.6, 2.64, 2.65, 2.74, 2.86]}, "next_atom_beyond_those_A": 3.03, "Voronoi_volume_A3": 16.4, "from_the_nearest_Mo_site_A": 0.14, "Bader_charge_e": 1.24}, "emptiest_Mo_site_before_it_was_emptied": {"height_A": -3.21, "neighbours_A": {"Mo": [2.58, 2.7, 2.71, 2.71, 2.72, 2.72, 2.74, 2.75, 3.12, 3.14, 3.14, 3.18, 3.19, 3.19]}, "next_atom_beyond_those_A": 4.28, "Voronoi_volume_A3": 15.4}, "nearest_atom_to_that_site_now_A": 2.41, "Ti_to_that_A": 2.8, "over_the_lowest_form_eV": {"r²SCAN": 2.82}}], "lowest_form_over_the_lowest_state_of_Ti_here_eV": {"r²SCAN": 0.73, "PBEsol": 0.94, "RPBE": 0.64}, "main_hops": [{"hop": 1, "between_forms": ["C", "one that isn't listed"], "atoms_that_move_A": [["Mo", 2.7]], "Mo_at_the_top": {"height_A": -1.09, "neighbours_A": {"N": [2.33, 2.97], "Si": [2.54, 2.78], "Ti": [2.54], "Mo": [2.65, 2.67, 2.87]}, "next_atom_beyond_those_A": 3.09, "Voronoi_volume_A3": 17.8, "Bader_charge_e": 0.16}, "top_over_the_lowest_form_eV": {"r²SCAN": 3.19}}, {"hop": 2, "between_forms": ["B", "D"], "atoms_that_move_A": [["Ti", 2.73]], "Ti_at_the_top": {"height_A": -1.6, "neighbours_A": {"Mo": [2.63, 2.65, 2.71, 2.71, 2.78, 2.8, 2.88, 2.89], "Si": [2.63], "N": [2.72]}, "next_atom_beyond_those_A": 3.61, "Voronoi_volume_A3": 17.3, "Bader_charge_e": 1.16}, "top_over_its_two_ends_eV": {"r²SCAN": [1.63, 0.42]}, "top_over_the_lowest_form_eV": {"r²SCAN": 3.24}}, {"hop": 3, "between_forms": ["one that isn't listed", "one that isn't listed"], "atoms_that_move_A": [["Mo", 2.57], ["Mo", 1.06], ["Mo", 1.02]], "Mo_at_the_top": {"height_A": -1.44, "neighbours_A": {"Si": [2.51], "Mo": [2.59, 2.62, 2.67, 2.74, 2.75, 2.88, 3.02], "Ti": [2.71], "N": [2.78]}, "next_atom_beyond_those_A": 3.43, "Voronoi_volume_A3": 16.7, "Bader_charge_e": -0.06}, "top_over_the_lowest_form_eV": {"r²SCAN": 3.28}}, {"hop": 4, "between_forms": ["one that isn't listed", "one that isn't listed"], "atoms_that_move_A": [["Mo", 3.19]], "Mo_at_the_top": {"height_A": -0.9, "neighbours_A": {"Ti": [2.23], "N": [2.28], "Mo": [2.44, 2.54]}, "next_atom_beyond_those_A": 3.2, "Voronoi_volume_A3": 18.6, "Bader_charge_e": 0.08}, "top_over_the_lowest_form_eV": {"r²SCAN": 3.28}}, {"hop": 5, "between_forms": ["B", "C"], "atoms_that_move_A": [["Mo", 2.61]], "Mo_at_the_top": {"height_A": -0.99, "neighbours_A": {"N": [2.03]}, "next_atom_beyond_those_A": 2.51, "Voronoi_volume_A3": 17.9, "Bader_charge_e": 0.39}, "top_over_its_two_ends_eV": {"r²SCAN": [1.69, 1.13]}, "top_over_the_lowest_form_eV": {"r²SCAN": 3.3}}], "lowest_route_along_[-111]": {"hops_in_a_repeat": 36, "repeat_A": {"[-111]": 13.64, "[1-12]": 7.72}, "highest_hop": 5, "migration_barrier_eV": {"r²SCAN": 3.3, "PBEsol": 3.03, "RPBE": 3.13}}, "lowest_route_along_[1-12]": {"hops_in_a_repeat": 36, "repeat_A": {"[-111]": 13.64, "[1-12]": 7.72}, "highest_hop": 5, "migration_barrier_eV": {"r²SCAN": 3.3, "PBEsol": 3.03, "RPBE": 3.13}}}, {"defect": "Ti as an interstitial, or on a site beside an interstitial Mo atom", "searched": {"PET-MAD": {"starts": 311, "paths": 481}, "r²SCAN": {"paths": 10, "further_tops_looked_at": 5}}, "lowest_form_over_the_lowest_state_of_Ti_here_eV": {"r²SCAN": 0.48, "PBEsol": 0.4, "RPBE": 0.61}, "main_hops": [{"hop": 1, "between_forms": ["D", "B"], "atoms_that_move_A": [["Ti", 4.25]], "Ti_at_the_top": {"height_A": 0.43, "neighbours_A": {"N": [2.06, 2.3], "Mo": [2.4, 2.43, 2.48], "Si": [2.4, 2.41]}, "next_atom_beyond_those_A": 2.8, "Voronoi_volume_A3": 13.3, "Bader_charge_e": 1.16}, "top_over_its_two_ends_eV": {"r²SCAN": [1.51, 3.65]}, "top_over_the_lowest_form_eV": {"r²SCAN": 3.7}}, {"hop": 2, "between_forms": ["E", "C"], "atoms_that_move_A": [["Ti", 4.44]], "Ti_at_the_top": {"height_A": 0.29, "neighbours_A": {"N": [1.93, 2.54], "Mo": [2.3, 2.55, 2.56], "Si": [2.51, 2.6, 2.63]}, "next_atom_beyond_those_A": 2.82, "Voronoi_volume_A3": 14.4, "Bader_charge_e": 1.14}}], "lowest_route_along_[-111]": {"hops_in_a_repeat": 8, "repeat_A": {"[-111]": 13.64, "[1-12]": 7.72}, "highest_hop": 2}, "lowest_route_along_[1-12]": {"hops_in_a_repeat": 6, "repeat_A": {"[-111]": 0.0, "[1-12]": 7.72}, "highest_hop": 1, "migration_barrier_eV": {"r²SCAN": 3.7, "PBEsol": 3.75, "RPBE": 3.42}}}], "result": {"in the perfect crystal": {"carried_in_r²SCAN_by": "Ti in place of Mo, with one Mo vacancy", "activation_energy_eV": {"r²SCAN": 4.56, "PBEsol": 4.38, "RPBE": 4.09}}, "along [-111]": {"carried_in_r²SCAN_by": "Ti in place of Mo, with one Mo vacancy", "activation_energy_eV": {"r²SCAN": 4.03, "PBEsol": 3.97, "RPBE": 3.77}}, "along [1-12]": {"carried_in_r²SCAN_by": "Ti in place of Mo, with one Mo vacancy", "activation_energy_eV": {"r²SCAN": 4.03, "PBEsol": 3.97, "RPBE": 3.77}}, "segregation_energy_eV_negative_if_bound": {"r²SCAN": -0.66, "PBEsol": -0.59, "RPBE": -0.59}, "easiest_top_over_the_lowest_state_in_the_perfect_crystal_eV": {"r²SCAN": 3.37, "PBEsol": 3.38, "RPBE": 3.18}, "easiest_direction_less_the_perfect_crystal_eV": {"r²SCAN": -0.53, "PBEsol": -0.42, "RPBE": -0.33}, "agreement": "The methods agree on the sign. In r²SCAN, PBEsol and RPBE the activation energy is lower along the interface. They span 0.20 eV, or 38% of the largest.", "with_the_segregation_energy_counted": {"about": "That difference plus the segregation energy is the change in the activation energy of the flux of Ti, while it's dilute and in equilibrium with the perfect crystal. A strongly bound one soon fills its sites, and then gains less.", "easiest_direction_less_the_perfect_crystal_eV": {"r²SCAN": -1.19, "PBEsol": -1.01, "RPBE": -0.92}, "agreement": "The methods agree on the sign. In r²SCAN, PBEsol and RPBE that flux has a lower activation energy along the interface. They span 0.27 eV, or 23% of the largest."}, "log10_rates": {"about": "The common logarithm of (kT/h) exp(−E/kT), per second, with that activation energy as E. The prefactor is assumed, and entropies and correlation are left out, so it may be off by a few powers of ten.", "at_100_C": {"easiest direction": {"r²SCAN": -41.5, "PBEsol": -40.7, "RPBE": -38.0, "spread": 3.5}, "perfect crystal": {"r²SCAN": -48.7, "PBEsol": -46.3, "RPBE": -42.3, "spread": 6.4}}, "at_400_C": {"easiest direction": {"r²SCAN": -17.0, "PBEsol": -16.6, "RPBE": -15.1, "spread": 1.9}, "perfect crystal": {"r²SCAN": -21.0, "PBEsol": -19.6, "RPBE": -17.5, "spread": 3.5}}}}, "structures": {"of": "Ti in place of Mo, with one Mo vacancy, at the interface, relaxed in r²SCAN", "cell_A": [[0.0, 7.7175, 0.0], [-13.6428, 0.0, 0.0], [-1.589, -1.1952, 25.0863]], "interface_at_z_A": 12.54, "symbols": "Si Si Si N N N N Si Si Si N N N N Si Si Si N N N N Si Si Si N N N N Mo Mo Mo Mo Mo Mo Mo Mo Mo Mo Mo Mo Mo Mo Mo Si Si Si N N N N Si Si Si N N N N Si Si Si N N N N Si Si Si N N N N Si Si Si N N N N Si Si Si N N N N Si Si Si N N N N Si Si Si N N N N Si Si Si N N N N Si Si Si N N N N Si Si Si N N N N Si Si Si N N N N Mo Mo Mo Mo Mo Mo Mo Mo Mo Mo Mo Mo Mo Mo Mo Mo Mo Mo Mo Mo Mo Mo Mo Mo Mo Mo Mo Mo Mo Mo Mo Mo Mo Mo Mo Mo Mo Mo Mo Mo Mo Mo Mo Mo Mo Mo Mo Mo Mo Mo Mo Mo Mo Mo Mo Mo Mo Mo Mo Mo Mo Mo Mo Mo Mo Mo Mo Mo Mo Mo Mo Mo Mo Ti", "lowest_form_A": [[9.63, -4.1, 22.18], [-1.19, -5.26, 22.12], [12.06, -2.25, 22.22], [11.38, -3.87, 22.22], [2.11, -6.22, 22.03], [4.59, -2.75, 22.1], [0.18, -2.31, 22.12], [2.8, -7.81, 22.19], [5.65, -1.38, 22.23], [5.24, -6.07, 22.21], [4.56, -7.69, 22.33], [8.88, -2.52, 22.06], [11.42, -6.69, 22.07], [7.01, -6.26, 22.09], [4.11, -3.5, 23.59], [1.15, -2.23, 23.54], [1.59, -5.35, 23.43], [2.31, -3.69, 23.6], [11.53, -1.48, 23.74], [9.19, -5.05, 23.57], [-0.11, -5.2, 23.43], [10.86, -7.47, 23.51], [8.02, -6.38, 23.5], [8.47, -1.66, 23.51], [9.13, -7.75, 23.43], [4.64, -5.18, 23.58], [2.15, -8.51, 23.64], [6.74, -1.38, 23.62], [0.75, -1.39, 0.42], [13.55, -6.65, 0.54], [12.49, -4.07, 0.39], [3.42, -1.67, 0.67], [2.6, -6.6, 0.42], [1.51, -4.14, 0.4], [6.21, -1.46, 0.73], [5.22, -6.84, 0.3], [4.5, -4.03, 0.4], [8.9, -1.39, 0.49], [7.96, -6.63, 0.38], [7.21, -4.07, 0.36], [11.67, -1.36, 0.4], [10.69, -6.55, 0.6], [9.84, -3.82, 0.47], [9.63, -4.04, 13.43], [-0.53, -4.4, 13.58], [12.0, -2.05, 13.46], [11.42, -3.8, 13.34], [2.1, -6.28, 13.36], [4.52, -2.72, 13.52], [0.0, -2.71, 13.76], [2.75, -7.98, 13.56], [5.63, -1.36, 13.57], [5.13, -6.1, 13.56], [4.49, -7.73, 13.65], [8.94, -2.43, 13.46], [11.28, -6.97, 13.14], [6.89, -6.34, 13.41], [4.04, -3.62, 14.9], [1.2, -2.47, 15.0], [1.64, -5.47, 14.87], [2.29, -3.84, 14.84], [11.54, -1.35, 14.96], [9.09, -4.87, 14.89], [-0.1, -5.25, 15.0], [10.83, -7.48, 14.76], [7.99, -6.26, 14.8], [8.38, -1.58, 14.86], [9.05, -7.66, 14.71], [4.74, -5.22, 15.0], [2.21, -1.03, 15.02], [6.63, -1.42, 14.98], [9.61, -4.03, 16.32], [12.43, -5.27, 16.33], [12.09, -2.23, 16.37], [11.38, -3.84, 16.28], [2.08, -6.3, 16.35], [4.54, -2.8, 16.37], [0.21, -2.39, 16.43], [2.8, -7.9, 16.42], [5.61, -1.4, 16.41], [5.28, -6.08, 16.4], [4.56, -7.7, 16.4], [8.87, -2.42, 16.33], [11.35, -6.66, 16.26], [7.04, -6.24, 16.31], [4.03, -3.64, 17.81], [1.21, -2.4, 17.85], [1.54, -5.44, 17.77], [2.26, -3.82, 17.79], [11.6, -1.38, 17.82], [9.11, -4.86, 17.78], [-0.23, -5.31, 17.78], [10.84, -7.5, 17.73], [8.04, -6.27, 17.75], [8.37, -1.59, 17.78], [9.08, -7.69, 17.73], [4.79, -5.23, 17.84], [2.29, -1.0, 17.87], [6.6, -1.42, 17.84], [9.62, -4.04, 19.24], [12.42, -5.27, 19.22], [12.08, -2.23, 19.27], [11.38, -3.85, 19.24], [2.05, -6.27, 19.21], [4.55, -2.8, 19.25], [0.21, -2.36, 19.28], [2.81, -7.86, 19.29], [5.61, -1.39, 19.29], [5.29, -6.07, 19.28], [4.57, -7.68, 19.32], [8.85, -2.45, 19.22], [11.36, -6.68, 19.19], [7.05, -6.24, 19.21], [4.04, -3.63, 20.7], [1.22, -2.36, 20.71], [1.54, -5.39, 20.63], [2.26, -3.78, 20.71], [11.57, -1.41, 20.73], [9.12, -4.9, 20.68], [-0.22, -5.27, 20.64], [10.84, -7.52, 20.64], [8.04, -6.29, 20.66], [8.37, -1.61, 20.67], [9.08, -7.71, 20.67], [4.79, -5.23, 20.72], [2.29, -8.68, 20.74], [6.61, -1.4, 20.73], [13.47, -2.75, 2.61], [12.56, -0.19, 2.68], [11.66, -5.28, 2.66], [2.56, -2.81, 2.69], [1.65, -0.21, 2.65], [0.73, -5.33, 2.7], [5.33, -2.8, 2.75], [4.39, -0.18, 2.69], [3.48, -5.36, 2.58], [8.04, -2.76, 2.73], [7.14, -7.83, 2.73], [6.23, -5.32, 2.61], [10.75, -2.71, 2.68], [9.83, -0.17, 2.69], [8.94, -5.29, 2.68], [12.56, -4.03, 4.92], [11.66, -1.47, 4.93], [10.75, -6.61, 4.93], [1.64, -4.06, 4.9], [0.73, -1.48, 4.9], [-0.18, -6.61, 4.9], [4.38, -4.07, 4.89], [3.46, -1.48, 4.9], [2.56, -6.63, 4.9], [7.12, -4.06, 4.92], [6.2, -1.48, 4.92], [5.28, -6.62, 4.89], [9.86, -4.04, 4.92], [8.93, -1.48, 4.92], [8.03, -6.61, 4.9], [11.65, -5.33, 7.16], [10.74, -2.75, 7.18], [9.86, -7.9, 7.17], [0.72, -5.34, 7.13], [-0.18, -2.77, 7.16], [12.55, -7.92, 7.17], [3.46, -5.34, 7.11], [2.54, -2.77, 7.13], [1.63, -7.91, 7.13], [6.21, -5.33, 7.12], [5.28, -2.76, 7.12], [4.38, -7.91, 7.12], [8.95, -5.33, 7.15], [8.04, -2.76, 7.15], [7.12, -7.91, 7.15], [10.72, -6.66, 9.44], [9.83, -4.07, 9.43], [8.91, -1.51, 9.45], [-0.23, -6.58, 9.4], [12.55, -4.04, 9.39], [11.62, -1.49, 9.49], [2.54, -6.6, 9.32], [1.66, -4.07, 9.38], [0.74, -1.47, 9.35], [5.29, -6.62, 9.31], [4.38, -4.05, 9.33], [3.46, -1.51, 9.35], [8.0, -6.68, 9.32], [7.09, -4.05, 9.29], [6.21, -1.5, 9.35], [9.81, -7.81, 11.73], [8.8, -5.34, 11.43], [7.98, -2.72, 11.66], [12.54, -7.96, 11.64], [1.62, -7.85, 11.45], [0.72, -5.4, 11.58], [0.05, -2.7, 11.51], [4.44, -7.88, 11.4], [3.41, -5.36, 11.58], [2.61, -2.7, 11.59], [7.14, -7.81, 11.62], [6.19, -5.31, 11.46], [5.34, -2.86, 11.56], [11.47, -5.36, 11.87]], "top_of_the_easiest_route_A": [[9.63, -4.1, 22.18], [-1.19, -5.26, 22.12], [12.06, -2.25, 22.22], [11.38, -3.87, 22.22], [2.11, -6.22, 22.03], [4.59, -2.75, 22.1], [0.18, -2.31, 22.12], [2.8, -7.81, 22.19], [5.65, -1.38, 22.23], [5.24, -6.07, 22.21], [4.56, -7.69, 22.33], [8.88, -2.52, 22.06], [11.42, -6.69, 22.07], [7.01, -6.26, 22.09], [4.11, -3.5, 23.59], [1.15, -2.23, 23.54], [1.59, -5.35, 23.43], [2.31, -3.69, 23.6], [11.53, -1.48, 23.74], [9.19, -5.05, 23.57], [-0.11, -5.2, 23.43], [10.86, -7.47, 23.51], [8.02, -6.38, 23.5], [8.47, -1.66, 23.51], [9.13, -7.75, 23.43], [4.64, -5.18, 23.58], [2.15, -8.51, 23.64], [6.74, -1.38, 23.62], [0.75, -1.39, 0.42], [13.55, -6.65, 0.54], [12.49, -4.07, 0.39], [3.42, -1.67, 0.67], [2.6, -6.6, 0.42], [1.51, -4.14, 0.4], [6.21, -1.46, 0.73], [5.22, -6.84, 0.3], [4.5, -4.03, 0.4], [8.9, -1.39, 0.49], [7.96, -6.63, 0.38], [7.21, -4.07, 0.36], [11.67, -1.36, 0.4], [10.69, -6.55, 0.6], [9.84, -3.82, 0.47], [9.5, -4.18, 13.48], [-0.69, -4.37, 13.59], [12.29, -1.62, 13.47], [11.26, -4.04, 13.35], [2.09, -6.35, 13.35], [4.43, -2.83, 13.49], [-0.04, -2.72, 13.79], [2.76, -8.06, 13.57], [5.57, -1.5, 13.55], [5.08, -6.12, 13.55], [4.49, -7.81, 13.66], [8.94, -2.49, 13.45], [11.26, -7.04, 13.12], [6.82, -6.34, 13.58], [3.98, -3.69, 14.91], [1.19, -2.52, 15.02], [1.58, -5.53, 14.85], [2.24, -3.9, 14.85], [11.6, -1.28, 15.0], [9.01, -4.92, 14.96], [-0.17, -5.27, 14.97], [10.79, -7.46, 14.8], [7.93, -6.31, 14.88], [8.37, -1.61, 14.84], [9.03, -7.69, 14.71], [4.68, -5.27, 15.02], [2.19, -1.09, 15.02], [6.61, -1.49, 14.95], [9.59, -4.04, 16.35], [12.4, -5.26, 16.33], [12.08, -2.23, 16.38], [11.36, -3.84, 16.28], [2.03, -6.34, 16.34], [4.51, -2.84, 16.36], [0.2, -2.43, 16.45], [2.78, -7.93, 16.42], [5.59, -1.44, 16.39], [5.24, -6.13, 16.41], [4.53, -7.75, 16.4], [8.86, -2.43, 16.32], [11.3, -6.63, 16.28], [7.0, -6.29, 16.38], [4.01, -3.66, 17.82], [1.2, -2.43, 17.86], [1.52, -5.46, 17.76], [2.24, -3.85, 17.8], [11.59, -1.38, 17.82], [9.09, -4.87, 17.8], [-0.25, -5.31, 17.78], [10.82, -7.5, 17.75], [8.02, -6.28, 17.79], [8.35, -1.6, 17.77], [9.07, -7.7, 17.74], [4.76, -5.26, 17.85], [2.27, -1.03, 17.87], [6.59, -1.45, 17.82], [9.61, -4.04, 19.25], [12.41, -5.27, 19.22], [12.08, -2.24, 19.28], [11.37, -3.85, 19.24], [2.03, -6.29, 19.21], [4.54, -2.82, 19.25], [0.2, -2.38, 19.29], [2.8, -7.88, 19.29], [5.6, -1.41, 19.29], [5.27, -6.09, 19.29], [4.56, -7.7, 19.32], [8.84, -2.45, 19.22], [11.35, -6.68, 19.2], [7.04, -6.25, 19.24], [4.04, -3.63, 20.7], [1.21, -2.37, 20.71], [1.54, -5.4, 20.62], [2.26, -3.79, 20.71], [11.57, -1.41, 20.73], [9.12, -4.9, 20.69], [-0.23, -5.27, 20.64], [10.84, -7.53, 20.65], [8.04, -6.29, 20.67], [8.36, -1.61, 20.67], [9.08, -7.71, 20.68], [4.78, -5.24, 20.73], [2.28, -8.68, 20.75], [6.6, -1.41, 20.72], [13.48, -2.74, 2.6], [12.58, -0.18, 2.67], [11.68, -5.27, 2.66], [2.56, -2.81, 2.68], [1.67, -0.2, 2.65], [0.74, -5.33, 2.7], [5.33, -2.79, 2.75], [4.4, -0.17, 2.68], [3.49, -5.36, 2.58], [8.05, -2.75, 2.72], [7.14, -7.83, 2.72], [6.24, -5.32, 2.6], [10.76, -2.71, 2.68], [9.84, -0.16, 2.68], [8.94, -5.28, 2.68], [12.58, -4.02, 4.91], [11.68, -1.45, 4.91], [10.77, -6.6, 4.91], [1.66, -4.05, 4.89], [0.76, -1.47, 4.89], [-0.15, -6.6, 4.89], [4.39, -4.05, 4.89], [3.48, -1.47, 4.91], [2.57, -6.62, 4.9], [7.13, -4.04, 4.92], [6.22, -1.47, 4.93], [5.29, -6.61, 4.88], [9.87, -4.02, 4.91], [8.94, -1.46, 4.92], [8.04, -6.6, 4.88], [11.68, -5.31, 7.14], [10.77, -2.73, 7.16], [9.88, -7.9, 7.12], [0.76, -5.31, 7.13], [-0.15, -2.75, 7.16], [12.59, -7.88, 7.14], [3.49, -5.31, 7.11], [2.58, -2.76, 7.14], [1.67, -7.9, 7.13], [6.23, -5.3, 7.09], [5.32, -2.74, 7.13], [4.39, -7.9, 7.09], [8.96, -5.31, 7.11], [8.05, -2.74, 7.15], [7.13, -7.9, 7.14], [10.76, -6.62, 9.36], [9.88, -3.98, 9.36], [8.91, -1.46, 9.45], [-0.17, -6.55, 9.38], [12.58, -4.01, 9.4], [11.66, -1.44, 9.42], [2.57, -6.61, 9.34], [1.7, -4.06, 9.39], [0.77, -1.47, 9.35], [4.41, -4.05, 9.33], [3.52, -1.51, 9.38], [8.06, -6.63, 9.22], [7.09, -4.08, 9.36], [6.25, -1.45, 9.38], [9.8, -7.71, 11.76], [8.92, -5.25, 11.32], [7.94, -2.71, 11.6], [12.57, -7.88, 11.55], [11.56, -5.42, 11.71], [10.78, -2.68, 11.65], [1.65, -7.87, 11.47], [0.77, -5.36, 11.6], [0.07, -2.76, 11.5], [4.58, -7.89, 11.43], [3.49, -5.42, 11.56], [2.72, -2.71, 11.62], [6.76, -6.49, 11.56], [5.39, -2.95, 11.54], [5.28, -6.59, 9.23]]}, "run_times": ["search for forms and paths on the learned potential PET-MAD, 20 runs (127 to 203 atoms): 3 to 3,904 s each on 8 vCPUs (AMD EPYC, Intel Xeon).", "search for forms and paths on the learned potential PET-MAD, 2 runs (201 to 203 atoms): 8,940 to 9,689 s each on 16 vCPUs (AMD EPYC).", "r²SCAN relaxations of forms, paths and saddles in the DFT code, 97 runs (127 to 203 atoms): 319 to 6,578 s each on 8 vCPUs (AMD EPYC, AMD EPYC 9755, Intel Xeon, Intel Xeon 6975P-C).", "r²SCAN single point, with a search for lower electronic states, in the DFT code, 25 runs (127 to 203 atoms): 38 to 75 s each on one H100.", "PBEsol stresses of the perfect crystal, for its lattice, in the DFT code (1 atoms): 5 s on 16 vCPUs (AMD EPYC).", "PBEsol single point, with a search for lower electronic states, in the DFT code, 13 runs (127 to 203 atoms): 25 to 34 s each on one H100.", "RPBE stresses of the perfect crystal, for its lattice, in the DFT code (1 atoms): 4 s on 16 vCPUs (AMD EPYC).", "RPBE single point, with a search for lower electronic states, in the DFT code, 13 runs (127 to 203 atoms): 18 to 29 s each on one H100.", "r²SCAN single point, with a search for lower electronic states, in the DFT code (202 atoms): 45 s on one H200.", "PBEsol single point, with a search for lower electronic states, in the DFT code (202 atoms): 24 s on one H200.", "RPBE single point, with a search for lower electronic states, in the DFT code (202 atoms): 27 s on one H200.", "r²SCAN single point, with a search for lower electronic states, in the DFT code (128 atoms): 387 s on 16 vCPUs (AMD EPYC).", "PBEsol single point, with a search for lower electronic states, in the DFT code (128 atoms): 217 s on 16 vCPUs (AMD EPYC).", "RPBE single point, with a search for lower electronic states, in the DFT code (128 atoms): 160 s on 16 vCPUs (AMD EPYC)."]}